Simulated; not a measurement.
{"series": "Selective deposition: each precursor on a layer of SiH₃(nBu) [butylsilane] on amorphous Al₂O₃ with 7.2 OH per nm²", "what_changes": "the precursor", "about": "These values are gathered from the members' own records, and the series may have further members that aren't given here. A pair of members is compared in the methods that have both. The methods disagree on it if two put it in opposite orders, each by more than any stated margin, and it's otherwise too close to tell if one is within that margin. Signs are counted likewise. A percentage is null where the mean size is within the margin. Agreement between methods doesn't show that they're right.", "quantities": [{"quantity": "the whole precursor's adsorption energy on the full layer, in eV", "methods_and_checks": ["Plane-wave PAW DFT on slabs in the DFT code. Learned potentials proposed the structures, r²SCAN+rVV10 converged them, and any other method is a single point on those. Energies have no zero-point terms. Each member has the fastest of its searched reactions, by transition-state theory at 250 °C and 10 Pa, so the sort can change along the series. A product can fall back until its by-product leaves, or until a further step uses it up, which is assumed to take a second. An H atom that splits off an arriving molecule on a metal is assumed not to return. The layer is one packing in a small periodic cell, on an ideal slab, and a missing molecule repeats in every cell. A real layer has a range of gaps, and boundaries and dirt, and can spread aside to make room. A co-reactant can also change it, as by hydrolysing a silane's remaining ligands. So these numbers don't say whether a real film grows. No barrier in a layer has been checked against a measurement. Forty cases on layers were searched again, from another seed and with twice the effort. In r²SCAN+rVV10, 76 bound states moved by 0.06 eV on average (5% of the binding), and three were lower by 0.2 to 0.9 eV. 126 reactions' tops moved by 0.15 eV (13% of their mean distance from the gas's level): 12 were lower by 0.2 to 1.3 eV, and 14 higher by 0.2 to 1.0. So the fastest rate at 250 °C moved over a hundredfold on 17 of 75 faces. Both searches share their potentials and their rules for sites, and can miss the same path. These are calculated steps on ideal slabs, and no forecast of whether or where a film grows, even where the methods agree. A rule that we built on such steps called 22 of 50 published cases of selective deposition rightly (44%), where always saying “no selectivity” gets 25."], "members": [{"member": "MoCl₅ [molybdenum pentachloride]", "r²SCAN+rVV10": -1.05, "rev-vdW-DF2": -0.88, "optB88-vdW": -1.15, "HSE06-D3(BJ)": -1.27}, {"member": "MoO₂Cl₂ [dichlorodioxomolybdenum]", "r²SCAN+rVV10": -0.76, "rev-vdW-DF2": -0.62, "optB88-vdW": -0.82, "HSE06-D3(BJ)": -0.9, "ωB97M-V": -0.83}], "agreement": {"margin": 0.1, "all methods": {"on_each_member's_sign": {"agree": 2, "disagree": 0}, "on_each_pair's_order": {"agree": 1, "disagree": 0}}, "rev-vdW-DF2 against r²SCAN+rVV10": {"on_each_member's_sign": {"agree": 2, "disagree": 0}, "on_each_pair's_order": {"agree": 1, "disagree": 0}, "mean_difference": 0.155, "mean_absolute_difference_as_percent_of_the_mean_size": 17.1, "mean_absolute_difference_in_changes_between_members_as_percent_of_their_mean_size": 10.3}, "optB88-vdW against r²SCAN+rVV10": {"on_each_member's_sign": {"agree": 2, "disagree": 0}, "on_each_pair's_order": {"agree": 1, "disagree": 0}, "mean_difference": -0.08, "mean_absolute_difference_as_percent_of_the_mean_size": 8.8, "mean_absolute_difference_in_changes_between_members_as_percent_of_their_mean_size": 13.8}, "HSE06-D3(BJ) against r²SCAN+rVV10": {"on_each_member's_sign": {"agree": 2, "disagree": 0}, "on_each_pair's_order": {"agree": 1, "disagree": 0}, "mean_difference": -0.18, "mean_absolute_difference_as_percent_of_the_mean_size": 19.9, "mean_absolute_difference_in_changes_between_members_as_percent_of_their_mean_size": 27.6}}}, {"quantity": "the energy of the fastest reaction's top on the full layer, from the reactants, in eV", "methods_and_checks": ["Plane-wave PAW DFT on slabs in the DFT code. Learned potentials proposed the structures, r²SCAN+rVV10 converged them, and any other method is a single point on those. Energies have no zero-point terms. Each member has the fastest of its searched reactions, by transition-state theory at 250 °C and 10 Pa, so the sort can change along the series. A product can fall back until its by-product leaves, or until a further step uses it up, which is assumed to take a second. An H atom that splits off an arriving molecule on a metal is assumed not to return. The layer is one packing in a small periodic cell, on an ideal slab, and a missing molecule repeats in every cell. A real layer has a range of gaps, and boundaries and dirt, and can spread aside to make room. A co-reactant can also change it, as by hydrolysing a silane's remaining ligands. So these numbers don't say whether a real film grows. No barrier in a layer has been checked against a measurement. Forty cases on layers were searched again, from another seed and with twice the effort. In r²SCAN+rVV10, 76 bound states moved by 0.06 eV on average (5% of the binding), and three were lower by 0.2 to 0.9 eV. 126 reactions' tops moved by 0.15 eV (13% of their mean distance from the gas's level): 12 were lower by 0.2 to 1.3 eV, and 14 higher by 0.2 to 1.0. So the fastest rate at 250 °C moved over a hundredfold on 17 of 75 faces. Both searches share their potentials and their rules for sites, and can miss the same path. These are calculated steps on ideal slabs, and no forecast of whether or where a film grows, even where the methods agree. A rule that we built on such steps called 22 of 50 published cases of selective deposition rightly (44%), where always saying “no selectivity” gets 25."], "members": [{"member": "MoCl₅ [molybdenum pentachloride]", "note": "O–[C₄H₁₁Si]* + MoCl₅ → O–MoCl₄* + [C₄H₁₁Si]Cl, where the inhibitor's group is in square brackets. Somewhere on its path other bonds changed too, or an inhibitor was pushed up.", "r²SCAN+rVV10": -0.42, "rev-vdW-DF2": -0.28, "optB88-vdW": -0.49, "HSE06-D3(BJ)": -0.69}, {"member": "MoO₂Cl₂ [dichlorodioxomolybdenum]", "note": "O–H* + MoO₂Cl₂ → O–MoO₂Cl* + HCl. Somewhere on its path other bonds changed too, or an inhibitor was pushed up.", "r²SCAN+rVV10": -0.39, "rev-vdW-DF2": -0.24, "optB88-vdW": -0.44, "HSE06-D3(BJ)": -0.47, "ωB97M-V": -0.37}], "agreement": {"margin": 0.1, "all methods": {"on_each_member's_sign": {"agree": 2, "disagree": 0}, "on_each_pair's_order": {"agree": 0, "disagree": 0, "too_close_to_tell": 1}}, "rev-vdW-DF2 against r²SCAN+rVV10": {"on_each_member's_sign": {"agree": 2, "disagree": 0}, "on_each_pair's_order": {"agree": 0, "disagree": 0, "too_close_to_tell": 1}, "mean_difference": 0.145, "mean_absolute_difference_as_percent_of_the_mean_size": 35.8, "mean_absolute_difference_in_changes_between_members_as_percent_of_their_mean_size": null}, "optB88-vdW against r²SCAN+rVV10": {"on_each_member's_sign": {"agree": 2, "disagree": 0}, "on_each_pair's_order": {"agree": 0, "disagree": 0, "too_close_to_tell": 1}, "mean_difference": -0.06, "mean_absolute_difference_as_percent_of_the_mean_size": 14.8, "mean_absolute_difference_in_changes_between_members_as_percent_of_their_mean_size": null}, "HSE06-D3(BJ) against r²SCAN+rVV10": {"on_each_member's_sign": {"agree": 2, "disagree": 0}, "on_each_pair's_order": {"agree": 0, "disagree": 0, "too_close_to_tell": 1}, "mean_difference": -0.175, "mean_absolute_difference_as_percent_of_the_mean_size": 43.2, "mean_absolute_difference_in_changes_between_members_as_percent_of_their_mean_size": null}}}, {"quantity": "the whole precursor's adsorption energy on the layer with one molecule missing, in eV", "methods_and_checks": ["Plane-wave PAW DFT on slabs in the DFT code. Learned potentials proposed the structures, r²SCAN+rVV10 converged them, and any other method is a single point on those. Energies have no zero-point terms. Each member has the fastest of its searched reactions, by transition-state theory at 250 °C and 10 Pa, so the sort can change along the series. A product can fall back until its by-product leaves, or until a further step uses it up, which is assumed to take a second. An H atom that splits off an arriving molecule on a metal is assumed not to return. The layer is one packing in a small periodic cell, on an ideal slab, and a missing molecule repeats in every cell. A real layer has a range of gaps, and boundaries and dirt, and can spread aside to make room. A co-reactant can also change it, as by hydrolysing a silane's remaining ligands. So these numbers don't say whether a real film grows. No barrier in a layer has been checked against a measurement. Forty cases on layers were searched again, from another seed and with twice the effort. In r²SCAN+rVV10, 76 bound states moved by 0.06 eV on average (5% of the binding), and three were lower by 0.2 to 0.9 eV. 126 reactions' tops moved by 0.15 eV (13% of their mean distance from the gas's level): 12 were lower by 0.2 to 1.3 eV, and 14 higher by 0.2 to 1.0. So the fastest rate at 250 °C moved over a hundredfold on 17 of 75 faces. Both searches share their potentials and their rules for sites, and can miss the same path. These are calculated steps on ideal slabs, and no forecast of whether or where a film grows, even where the methods agree. A rule that we built on such steps called 22 of 50 published cases of selective deposition rightly (44%), where always saying “no selectivity” gets 25."], "members": [{"member": "MoCl₅ [molybdenum pentachloride]", "r²SCAN+rVV10": -1.27, "rev-vdW-DF2": -1.14, "optB88-vdW": -1.35, "HSE06-D3(BJ)": -1.44}, {"member": "MoO₂Cl₂ [dichlorodioxomolybdenum]", "r²SCAN+rVV10": -0.79, "rev-vdW-DF2": -0.57, "optB88-vdW": -0.72, "HSE06-D3(BJ)": -0.91, "ωB97M-V": -0.74}], "agreement": {"margin": 0.1, "all methods": {"on_each_member's_sign": {"agree": 2, "disagree": 0}, "on_each_pair's_order": {"agree": 1, "disagree": 0}}, "rev-vdW-DF2 against r²SCAN+rVV10": {"on_each_member's_sign": {"agree": 2, "disagree": 0}, "on_each_pair's_order": {"agree": 1, "disagree": 0}, "mean_difference": 0.175, "mean_absolute_difference_as_percent_of_the_mean_size": 17.0, "mean_absolute_difference_in_changes_between_members_as_percent_of_their_mean_size": 18.7}, "optB88-vdW against r²SCAN+rVV10": {"on_each_member's_sign": {"agree": 2, "disagree": 0}, "on_each_pair's_order": {"agree": 1, "disagree": 0}, "mean_difference": -0.005, "mean_absolute_difference_as_percent_of_the_mean_size": 7.3, "mean_absolute_difference_in_changes_between_members_as_percent_of_their_mean_size": 31.3}, "HSE06-D3(BJ) against r²SCAN+rVV10": {"on_each_member's_sign": {"agree": 2, "disagree": 0}, "on_each_pair's_order": {"agree": 1, "disagree": 0}, "mean_difference": -0.145, "mean_absolute_difference_as_percent_of_the_mean_size": 14.1, "mean_absolute_difference_in_changes_between_members_as_percent_of_their_mean_size": 10.4}}}, {"quantity": "the energy of the fastest reaction's top on the layer with one molecule missing, from the reactants, in eV", "methods_and_checks": ["Plane-wave PAW DFT on slabs in the DFT code. Learned potentials proposed the structures, r²SCAN+rVV10 converged them, and any other method is a single point on those. Energies have no zero-point terms. Each member has the fastest of its searched reactions, by transition-state theory at 250 °C and 10 Pa, so the sort can change along the series. A product can fall back until its by-product leaves, or until a further step uses it up, which is assumed to take a second. An H atom that splits off an arriving molecule on a metal is assumed not to return. The layer is one packing in a small periodic cell, on an ideal slab, and a missing molecule repeats in every cell. A real layer has a range of gaps, and boundaries and dirt, and can spread aside to make room. A co-reactant can also change it, as by hydrolysing a silane's remaining ligands. So these numbers don't say whether a real film grows. No barrier in a layer has been checked against a measurement. Forty cases on layers were searched again, from another seed and with twice the effort. In r²SCAN+rVV10, 76 bound states moved by 0.06 eV on average (5% of the binding), and three were lower by 0.2 to 0.9 eV. 126 reactions' tops moved by 0.15 eV (13% of their mean distance from the gas's level): 12 were lower by 0.2 to 1.3 eV, and 14 higher by 0.2 to 1.0. So the fastest rate at 250 °C moved over a hundredfold on 17 of 75 faces. Both searches share their potentials and their rules for sites, and can miss the same path. These are calculated steps on ideal slabs, and no forecast of whether or where a film grows, even where the methods agree. A rule that we built on such steps called 22 of 50 published cases of selective deposition rightly (44%), where always saying “no selectivity” gets 25."], "members": [{"member": "MoCl₅ [molybdenum pentachloride]", "note": "O–H* + MoCl₅ → O–MoCl₄* + HCl.", "r²SCAN+rVV10": -0.29, "rev-vdW-DF2": -0.11, "optB88-vdW": -0.31, "HSE06-D3(BJ)": -0.41}, {"member": "MoO₂Cl₂ [dichlorodioxomolybdenum]", "note": "O–H* + MoO₂Cl₂ → O–MoO₂Cl* + HCl. Somewhere on its path other bonds changed too, or an inhibitor was pushed up.", "r²SCAN+rVV10": -0.37, "rev-vdW-DF2": -0.17, "optB88-vdW": -0.32, "HSE06-D3(BJ)": -0.41, "ωB97M-V": -0.29}], "agreement": {"margin": 0.1, "all methods": {"on_each_member's_sign": {"agree": 2, "disagree": 0}, "on_each_pair's_order": {"agree": 0, "disagree": 0, "too_close_to_tell": 1}}, "rev-vdW-DF2 against r²SCAN+rVV10": {"on_each_member's_sign": {"agree": 2, "disagree": 0}, "on_each_pair's_order": {"agree": 0, "disagree": 0, "too_close_to_tell": 1}, "mean_difference": 0.19, "mean_absolute_difference_as_percent_of_the_mean_size": 57.6, "mean_absolute_difference_in_changes_between_members_as_percent_of_their_mean_size": null}, "optB88-vdW against r²SCAN+rVV10": {"on_each_member's_sign": {"agree": 2, "disagree": 0}, "on_each_pair's_order": {"agree": 0, "disagree": 0, "too_close_to_tell": 1}, "mean_difference": 0.015, "mean_absolute_difference_as_percent_of_the_mean_size": 10.6, "mean_absolute_difference_in_changes_between_members_as_percent_of_their_mean_size": null}, "HSE06-D3(BJ) against r²SCAN+rVV10": {"on_each_member's_sign": {"agree": 2, "disagree": 0}, "on_each_pair's_order": {"agree": 0, "disagree": 0, "too_close_to_tell": 1}, "mean_difference": -0.08, "mean_absolute_difference_as_percent_of_the_mean_size": 24.2, "mean_absolute_difference_in_changes_between_members_as_percent_of_their_mean_size": null}}}]}